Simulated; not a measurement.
{"series": "The (100) films of Ir (fcc), with F on the upper face", "what_changes": "the thickness", "about": "These values are gathered from the members' own records, and the series may have further members that aren't given here. A pair of members is compared in the methods that have both. The methods disagree on it if two put it in opposite orders, each by more than any stated margin, and it's otherwise too close to tell if one is within that margin. Signs are counted likewise. A percentage is null where the mean size is within the margin. Agreement between methods doesn't show that they're right.", "quantities": [{"quantity": "the ballistic conductance per area along [011], in 1/(fΩ m²)", "methods_and_checks": ["Plane-wave DFT in VASP, for perfect, free-standing cuts through the crystal, relaxed in r²SCAN, and scaled to each other method's lattice. The cover has one atom in every 2 repeats of the bare film, or 6.7 per nm². It's perfectly ordered, so it changes the bands but scatters nothing. Its atoms lie 3.9 Å apart, in rows that are 3.9 Å apart and run at 45° to [011] and 0° to [001]. PBEsol+SOC has spin–orbit coupling. Sizes are nominal. The ballistic conductance counts the open channels at 300 K, and isn't a resistivity. It hasn't been checked against measurements."], "members": [{"member": "0.77 nm, of Ir8F", "r²SCAN": 1.43, "PBEsol": 1.48, "RPBE": 1.42, "PBEsol+SOC": 1.29}, {"member": "1.16 nm, of Ir12F", "r²SCAN": 1.17, "PBEsol": 1.18, "RPBE": 1.16, "PBEsol+SOC": 1.09}], "agreement": {"margin": 0.06, "all methods": {"on_each_member's_sign": {"agree": 2, "disagree": 0}, "on_each_pair's_order": {"agree": 1, "disagree": 0}}, "PBEsol against r²SCAN": {"on_each_member's_sign": {"agree": 2, "disagree": 0}, "on_each_pair's_order": {"agree": 1, "disagree": 0}, "mean_difference": 0.03, "mean_absolute_difference_as_percent_of_the_mean_size": 2.3, "mean_absolute_difference_in_changes_between_members_as_percent_of_their_mean_size": 15.4}, "RPBE against r²SCAN": {"on_each_member's_sign": {"agree": 2, "disagree": 0}, "on_each_pair's_order": {"agree": 1, "disagree": 0}, "mean_difference": -0.01, "mean_absolute_difference_as_percent_of_the_mean_size": 0.8, "mean_absolute_difference_in_changes_between_members_as_percent_of_their_mean_size": 0.0}, "PBEsol+SOC against r²SCAN": {"on_each_member's_sign": {"agree": 2, "disagree": 0}, "on_each_pair's_order": {"agree": 1, "disagree": 0}, "mean_difference": -0.11, "mean_absolute_difference_as_percent_of_the_mean_size": 8.5, "mean_absolute_difference_in_changes_between_members_as_percent_of_their_mean_size": 23.1}}}, {"quantity": "the ballistic conductance per area along [001], in 1/(fΩ m²)", "methods_and_checks": ["Plane-wave DFT in VASP, for perfect, free-standing cuts through the crystal, relaxed in r²SCAN, and scaled to each other method's lattice. The cover has one atom in every 2 repeats of the bare film, or 6.7 per nm². It's perfectly ordered, so it changes the bands but scatters nothing. Its atoms lie 3.9 Å apart, in rows that are 3.9 Å apart and run at 45° to [011] and 0° to [001]. PBEsol+SOC has spin–orbit coupling. Sizes are nominal. The ballistic conductance counts the open channels at 300 K, and isn't a resistivity. It hasn't been checked against measurements."], "members": [{"member": "0.77 nm, of Ir8F", "r²SCAN": 1.56, "PBEsol": 1.59, "RPBE": 1.53, "PBEsol+SOC": 1.36}, {"member": "1.16 nm, of Ir12F", "r²SCAN": 1.27, "PBEsol": 1.27, "RPBE": 1.25, "PBEsol+SOC": 1.16}], "agreement": {"margin": 0.06, "all methods": {"on_each_member's_sign": {"agree": 2, "disagree": 0}, "on_each_pair's_order": {"agree": 1, "disagree": 0}}, "PBEsol against r²SCAN": {"on_each_member's_sign": {"agree": 2, "disagree": 0}, "on_each_pair's_order": {"agree": 1, "disagree": 0}, "mean_difference": 0.015, "mean_absolute_difference_as_percent_of_the_mean_size": 1.1, "mean_absolute_difference_in_changes_between_members_as_percent_of_their_mean_size": 10.3}, "RPBE against r²SCAN": {"on_each_member's_sign": {"agree": 2, "disagree": 0}, "on_each_pair's_order": {"agree": 1, "disagree": 0}, "mean_difference": -0.025, "mean_absolute_difference_as_percent_of_the_mean_size": 1.8, "mean_absolute_difference_in_changes_between_members_as_percent_of_their_mean_size": 3.4}, "PBEsol+SOC against r²SCAN": {"on_each_member's_sign": {"agree": 2, "disagree": 0}, "on_each_pair's_order": {"agree": 1, "disagree": 0}, "mean_difference": -0.155, "mean_absolute_difference_as_percent_of_the_mean_size": 11.0, "mean_absolute_difference_in_changes_between_members_as_percent_of_their_mean_size": 31.0}}}, {"quantity": "the adsorption energy over half a molecule, in eV", "methods_and_checks": ["Plane-wave DFT in VASP, for perfect, free-standing cuts through the crystal, relaxed in r²SCAN, and scaled to each other method's lattice. The cover has one atom in every 2 repeats of the bare film, or 6.7 per nm². It's perfectly ordered, so it changes the bands but scatters nothing. Its atoms lie 3.9 Å apart, in rows that are 3.9 Å apart and run at 45° to [011] and 0° to [001]. PBEsol+SOC has spin–orbit coupling. Sizes are nominal. The ballistic conductance counts the open channels at 300 K, and isn't a resistivity. It hasn't been checked against measurements."], "members": [{"member": "0.77 nm, of Ir8F", "r²SCAN": -2.89, "PBEsol": -2.72, "RPBE": -2.41}, {"member": "1.16 nm, of Ir12F", "r²SCAN": -2.82, "PBEsol": -2.66, "RPBE": -2.35}], "agreement": {"margin": 0.03, "all methods": {"on_each_member's_sign": {"agree": 2, "disagree": 0}, "on_each_pair's_order": {"agree": 1, "disagree": 0}}, "PBEsol against r²SCAN": {"on_each_member's_sign": {"agree": 2, "disagree": 0}, "on_each_pair's_order": {"agree": 1, "disagree": 0}, "mean_difference": 0.165, "mean_absolute_difference_as_percent_of_the_mean_size": 5.8, "mean_absolute_difference_in_changes_between_members_as_percent_of_their_mean_size": 14.3}, "RPBE against r²SCAN": {"on_each_member's_sign": {"agree": 2, "disagree": 0}, "on_each_pair's_order": {"agree": 1, "disagree": 0}, "mean_difference": 0.475, "mean_absolute_difference_as_percent_of_the_mean_size": 16.6, "mean_absolute_difference_in_changes_between_members_as_percent_of_their_mean_size": 14.3}}}]}